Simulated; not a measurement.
{"film": "amorphous In–Ga–Zn oxide (In:Ga:Zn = 5:1:6)", "defect": "one added F", "series": "Added F atoms in amorphous In–Ga–Zn oxide (In:Ga:Zn = 5:1:6), from site to site", "method": "Plane-wave PAW DFT in our DFT code, at the one k-point (¼, ¼, ¼) and at the film's own fixed lattice. r²SCAN found the structures, with the middle of a smooth cutoff at 330 eV in the searches and then at 540 eV. HSE06, DD-PBE0 and HISS are single points at those structures, at 510 eV. DD-PBE0 has 1/ε∞ = 0.256 of exact exchange, by the film's calculated ε∞, and HISS is a double range-separated hybrid. An even number of electrons was relaxed without spin, and then tested for a lower magnetic state in r²SCAN, but not in the hybrids. \"HSE06, relaxed\" is no single point, but has each structure converged again in HSE06. At each charge DFT relaxed starting structures about the site. Where a first round of those gave a form of the wanted sort, with an even number of electrons, a learned potential proposed more. The lowest form of that sort was taken, which needn't be the lowest in the cell. Where hops were searched, it then settled, step by step, into any lower minimum that it reaches with its charge kept, either over less than 0.2 eV or, if that minimum is no hop away, by a way no higher than its lowest hop. The film wasn't annealed about it. Only the ion F⁻ was searched, between the film's atoms or in the place of an O that it pushes out. The first starts lay within about 3.5 Å of the chosen O, and were followed wherever they relaxed to. A hop moves the defect by over 1.5 Å, or changes which anions are bonded to each other. It keeps its charge all the way, and in r²SCAN has a barrier back of at least 0.15 eV. Ways on which the charge leaves for a band weren't aimed at, and don't count. A move of under 2.5 Å counts only if the ion both loses a metal and gains one. Changing places with an O was hardly searched. A hop may only cross the void that it's in, and leaving that can take several times as much, so the lowest doesn't show how mobile it is. A hop's barrier is r²SCAN's highest saddle over the start, with no zero-point energy or correction for images. Where it has several, those within 0.1 eV of that one were tested too, and some lower ones, as where its prefactor is large. Its rate adds the waiting time over any of them that lengthens the wait by a quarter or more in some method. An untested one may still be the slowest. A rate is along that one way, and counts no time in any minimum but the start. A hop's end may fall further. A single hop may be undone, so these aren't the activation energies of diffusion. Climbing-image nudged elastic bands (NEBs) ran towards the likeliest neighbouring minima. A saddle was sought at each hump, and any that converged was relaxed down both sides, until saddles, or NEBs with no hump, joined the two ends, or a few rounds had run. The lowest hops found are given, with each sort of end in turn. Rates are from harmonic transition-state theory with quantum modes and no thermal expansion, times Skodje and Truhlar's tunnelling factor for a parabolic barrier. A prefactor is one saddle's rate divided by exp(−barrier/kT), so it includes the zero-point energy, which the barrier leaves out. Every method's rate has r²SCAN's prefactor, in which any other mode within 15 cm⁻¹ of zero counts as 15. The modes are the whole cell's, at the lower cutoff. Structures and charges are r²SCAN's. A way that was still unjoined after a few rounds of NEBs was dropped, unless those put it under every joined hop, in which case more were run. In, Ga and Zn count as bonded to O, F or N within 2.65, 2.35 and 2.5 Å, and to Cl within 0.35 more. Two anions are bonded within 2.1 Å, or 2.3 with Cl. A metal's count of O leaves out an added O₂. Its bond to O is broken or made if it passes that length by 0.15 Å on both sides.", "film's_making": "The film is modelled by 7 cubic, periodic and stoichiometric cells of 162 atoms, with no surface and no hydrogen of their own. A learned potential cooled each from a melt, at 10 K/ps from 1,900 to 700 K, at no pressure. 1 more of this film's cells was dropped for beginning to crystallise. r²SCAN relaxed the cells to zero pressure, though a cube keeps a shear stress of about 1 GPa, and aged them: it put a vacancy (neutral, and +2) or a proton at each O, or a hydride beside each metal atom, relaxed, undid that and relaxed again, and kept any form that was over 0.04 eV lower with no O–O or metal–metal bond. A wider search can still find lower ones. A sputtered or ALD film isn't made so, and its structure may differ.", "known_errors": "At 14 sites of seven such defects in two compositions, r²SCAN's search was repeated with about twice the starts and paths. Two, of F and Cl in an O's place, found lower starts and hadn't ended. Of the others' 14 lowest barriers, eight stayed within 0.05 eV, and six fell, by 3 to 23%, so a lower hop is often missed. Converged again in cells four times as large, in r²SCAN at the lower cutoff, 13 barriers moved by 0.06 eV (root mean square; 4% of their mean), and one of them by about 20%. Another, which moves 26 atoms, didn't converge there. At the same structures, 94 r²SCAN barriers, none of them O₂'s, differed in VASP by 0.05 eV (root mean square; 4% of their mean), and the oxide ion's by 9%. Against the RPA at the same structures, 131 barriers of F, Cl, N₂ and the oxide ion differed by 8% in r²SCAN, 4% in HSE06, 5% in DD-PBE0 and 14% in HISS (root mean squares, over their mean of 1.3 eV). These defects' prefactors weren't tested, and nor was the harmonic approximation.", "lab_check": "We know of no measured barrier or rate that is surely this defect's, so these values are unchecked.", "cell": {"atoms": "In30 Ga6 Zn36 O90", "side_Å": 12.73, "film's_density_g/cm³": 6.14}, "site": "cell 7, site 101, an O that was chosen at random, apart from its cell's others", "charges": [{"charge": "−1", "start": {"it_is": "a fluoride ion", "its_anions": [{"atom": "F", "its_metals_(and_how_many_O_each_has)": "Ga at 1.98 Å (4 O), Zn at 2.10 Å (4 O), In at 2.60 Å (5 O)", "Bader_charge_e": -0.81}]}, "search": "21 relaxations at neighbouring places, 31 NEBs and 11 saddles, some of which may be the same", "hops": [{"hop": "F moves to another place", "its_move_Å": 2.87, "its_metals": {"kept": "Ga", "lost": "InZn", "gained": "Zn2"}, "saddles_on_the_way": 2, "film's_change": {"furthest_move": "F by 2.87 Å", "move_over_0.5_Å": "1 F and 1 O", "bonds_broken": "1 In–O", "bonds_made": "1 In–O"}, "saddle": {"its_unstable_mode_moves_most": "F", "its_anions": [{"atom": "F", "its_metals_(and_how_many_O_each_has)": "Ga at 1.91 Å (4 O), Zn at 2.25 Å (4 O)", "Bader_charge_e": -0.81}], "atoms_within_3.5_Å_of_the_moving_F_xyz": "F 0.00 0.00 0.00; Ga -0.85 -1.71 -0.03; Zn 1.36 1.71 -0.52; O 0.98 -2.31 0.13; O -2.44 -0.68 -0.31; O 1.05 2.04 1.36; O -0.96 2.20 -1.24; Zn -2.08 0.69 -1.65; Zn 0.90 0.60 2.66; O 2.76 0.28 -0.83; In 2.81 -1.43 0.58; Zn 2.00 -0.22 -2.53; In -0.93 3.16 0.70; Ga -3.22 0.19 1.10; O -2.51 1.87 1.44", "imaginary_wavenumber_cm⁻¹": 102}, "end": {"it_is": "a fluoride ion", "its_anions": [{"atom": "F", "its_metals_(and_how_many_O_each_has)": "Ga at 2.03 Å (4 O), Zn at 2.17 Å (4 O), Zn at 2.24 Å (4 O)", "Bader_charge_e": -0.81}]}, "end_over_the_start_eV": {"r²SCAN": 0.4, "HSE06": 0.39, "DD-PBE0": 0.39, "HISS": 0.4, "HSE06, relaxed": 0.39}, "barrier_eV": {"r²SCAN": 0.76, "HSE06": 0.74, "DD-PBE0": 0.75, "HISS": 0.82, "HSE06, relaxed": 0.74}, "barrier's_range_across_methods": {"eV": 0.08, "percent_of_their_mean": 10}, "zero-point_change_eV": -0.03, "rates": {"100 °C": {"prefactor_THz": 32.0, "log10_of_the_rate_per_second": {"r²SCAN": 3.3, "HSE06": 3.5, "DD-PBE0": 3.4, "HISS": 2.5, "HSE06, relaxed": 3.5}, "range_in_decades": 1.0}, "250 °C": {"prefactor_THz": 30.0, "log10_of_the_rate_per_second": {"r²SCAN": 6.2, "HSE06": 6.3, "DD-PBE0": 6.3, "HISS": 5.6, "HSE06, relaxed": 6.3}, "range_in_decades": 0.7}, "400 °C": {"prefactor_THz": 29.0, "log10_of_the_rate_per_second": {"r²SCAN": 7.8, "HSE06": 7.9, "DD-PBE0": 7.9, "HISS": 7.4, "HSE06, relaxed": 7.9}, "range_in_decades": 0.6}}}, {"hop": "F moves to another place", "its_move_Å": 3.54, "its_metals": {"kept": "In", "lost": "GaZn", "gained": "Zn2"}, "saddles_on_the_way": 2, "film's_change": {"furthest_move": "F by 3.54 Å", "move_over_0.5_Å": "1 F, 1 O and 1 Zn", "bonds_broken": "2 In–O and 1 Zn–O", "bonds_made": "1 In–O and 2 Zn–O"}, "saddle": {"its_unstable_mode_moves_most": "F", "its_anions": [{"atom": "F", "its_metals_(and_how_many_O_each_has)": "In at 2.14 Å (5 O)", "Bader_charge_e": -0.81}], "atoms_within_3.5_Å_of_the_moving_F_xyz": "F 0.00 0.00 0.00; In -1.79 0.19 1.16; Ga -1.41 0.64 -1.99; O -0.39 1.73 1.80; O -2.36 -0.46 -0.79; O 0.38 0.91 -2.37; O 0.89 -2.52 0.73; In 2.23 1.17 -1.35; O 2.74 -0.80 -0.36; Zn 1.49 -2.26 -1.05; Zn 2.31 -1.49 1.48; Zn 0.70 0.63 2.98; O -1.82 -1.81 1.95; Ga -0.77 -3.03 1.06; Zn 0.38 3.19 0.82; O 2.25 2.53 0.34; O 0.12 -2.46 -2.42", "imaginary_wavenumber_cm⁻¹": 101}, "end": {"it_is": "a fluoride ion", "its_anions": [{"atom": "F", "its_metals_(and_how_many_O_each_has)": "Zn at 2.10 Å (4 O), Zn at 2.18 Å (4 O), In at 2.24 Å (5 O)", "Bader_charge_e": -0.81}]}, "end_over_the_start_eV": {"r²SCAN": 0.88, "HSE06": 0.86, "DD-PBE0": 0.85, "HISS": 0.82, "HSE06, relaxed": 0.86}, "barrier_eV": {"r²SCAN": 1.47, "HSE06": 1.45, "DD-PBE0": 1.45, "HISS": 1.45, "HSE06, relaxed": 1.45}, "barrier's_range_across_methods": {"eV": 0.02, "percent_of_their_mean": 2}, "zero-point_change_eV": 0.0, "rates": {"100 °C": {"prefactor_THz": 11.0, "log10_of_the_rate_per_second": {"r²SCAN": -6.8, "HSE06": -6.5, "DD-PBE0": -6.5, "HISS": -6.6, "HSE06, relaxed": -6.5}, "range_in_decades": 0.3}, "250 °C": {"prefactor_THz": 12.0, "log10_of_the_rate_per_second": {"r²SCAN": -1.1, "HSE06": -0.9, "DD-PBE0": -0.9, "HISS": -0.9, "HSE06, relaxed": -0.9}, "range_in_decades": 0.2}, "400 °C": {"prefactor_THz": 12.0, "log10_of_the_rate_per_second": {"r²SCAN": 2.1, "HSE06": 2.3, "DD-PBE0": 2.2, "HISS": 2.2, "HSE06, relaxed": 2.3}, "range_in_decades": 0.2}}}], "barriers_of_the_other_hops_that_were_found,_in_r²SCAN_at_the_lower_cutoff_eV": [1.75, 1.98]}], "note_on_the_runs": "A run of rough relaxations has up to four, with the time of all and the steps of the longest.", "run_times": ["rough r²SCAN relaxations of a search, in our DFT code, 6 runs (163 atoms): 115 to 1,230 s each on 4 vCPUs (AMD EPYC, Intel Xeon).", "rough r²SCAN bands, with their saddles and descents, in our DFT code, 31 runs (163 atoms): 183 to 5,542 s each on 4 vCPUs (AMD EPYC, Intel Xeon).", "r²SCAN saddle search and single point, in our DFT code, 2 runs (163 atoms): 597 to 797 s each on 8 vCPUs (Intel Xeon).", "single points in HSE06, DD-PBE0, HISS, with the search for lower states, in our DFT code, 4 runs (163 atoms): 38 to 69 s each on one H100.", "HSE06 saddle search and single point, in our DFT code, 2 runs (163 atoms): 26 to 35 s each on one H100.", "r²SCAN relaxation and single point, in our DFT code, 2 runs (163 atoms): 511 to 653 s each on 8 vCPUs (Intel Xeon).", "HSE06 relaxation and single point, in our DFT code, 2 runs (163 atoms): 22 to 24 s each on one H100.", "the whole cell's rough r²SCAN force constants, by finite differences, in our DFT code, 3 runs (163 atoms): 188 to 216 s each on one H100."]}